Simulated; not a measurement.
{"material": "P-3m1 Hf₂N₂S(01-11) on F-43m BeS(110)", "family": "junctions of semiconductors and insulators", "design": {"substrate": "BeS", "film": "Hf2N2S", "fit": 1}, "method": "One abrupt interface between two stoichiometric slabs in vacuum, at 0 K, with the film strained to the substrate. Indices are on the axes of each space group's standard setting. Each crystal was relaxed beforehand in r²SCAN+rVV10 in VASP. The learned potential PET-MAD ranked its faces and endings, and with D3 chose the arrangement, and but for magnetic metals and some other magnets set the film's thinning and inner displacements and each slab's far face, which DFT holds as they are. r²SCAN+rVV10 in our DFT code (PAW, 480 eV, dipole correction) relaxed up to 6 Å on each side of the interface, and the same atoms of each slab alone, for up to three pairs of endings. The values are those of the pair with the highest work of separation less the cost of its two cuts, which is the potential's less what the bare slabs gain in DFT. Band edges are those of the unstrained bulk crystals in HSE06, plus any spin–orbit shift from r²SCAN in VASP, lined up by the atoms' potentials in each slab's middle, and followed to the interface along any field there.", "check_against_measurements": {"summary": "The valence offsets were compared with published measurements on 103 pairs, whatever face was measured, and the conduction offsets on 40, many of them derived from measured gaps. They were 0.91 and 0.93 eV off (root mean square). Half of the valence offsets were within 0.38 eV, but 19 missed by over 1 eV, and the worst by 3.9 eV. Sorted afterwards, those with a face that is said to be made neutral by a partly filled plane, or with a warning of a field, did no better than predicting no change, and those with a gap of over 6 eV were about 1.2 eV off. The work and the dipole are unchecked. About a fifth of the library was added after this comparison: most of its magnets, ordered alloys and semimetals, every crystal of over 24 atoms, and those with Pr, Nd or a noble gas.", "properties": {"valence offset": {"bar": "missed, with a mean error in a change of 0.92 eV, against a bar of 0.35 and 1.76 for predicting no change", "least_change_taken_as_resolved": "0.95 eV"}, "conduction offset": {"bar": "missed, with a mean error in a change of 0.70 eV, against a bar of 0.35 and 1.42 for predicting no change", "least_change_taken_as_resolved": "0.95 eV"}}}, "known_limit": "Our DFT code often warns that a k-mesh, which is shifted off Γ, lacks the crystal's symmetry. For 107 bulk crystals with that warning, the HSE06 gaps were within 0.1 eV of VASP's. Its effect on the slabs is untested.", "warnings": ["Nothing tests how far the two crystals would react in time, or whether this interface could be grown. Other faces, endings or oxygen contents can give very different values."], "substrate": {"formula": "BeS", "space_group": "F-43m", "lattice_lengths_A": [4.865, 4.865, 4.865], "face": "(110)", "cells_in_the_ending": 1, "outer_planes_before_relaxing": "BeS, BeS at 1.7 Å", "on_the_relaxed_bare_face": "each element's outermost atom lies at a depth of 0.0 Å for S and 0.5 Å for Be", "hse06_gap_eV": 4.08, "r2scan_rvv10_gap_without_spin_orbit_coupling_eV": 3.53, "spin_orbit_coupling_included": false, "bare_ionisation_energy_eV": 7.18, "bare_electron_affinity_eV": 3.1}, "film": {"formula": "Hf2N2S", "space_group": "P-3m1", "lattice_lengths_A": [3.571, 3.571, 6.394], "face": "(01-11)", "cells_in_the_ending": 1, "outer_planes_before_relaxing": "N, Hf₂S at 0.8 Å, N at 1.7 Å, N at 2.8 Å", "on_the_relaxed_bare_face": "each element's outermost atom lies at a depth of 0.0 Å for N, 0.6 Å for S and 0.7 Å for Hf", "note": "The lattice lengths are the unstrained crystal's, and the bare levels the strained film's.", "hse06_gap_eV": 1.75, "r2scan_rvv10_gap_without_spin_orbit_coupling_eV": 1.18, "spin_orbit_coupling_included": true, "bare_ionisation_energy_eV": 5.7, "bare_electron_affinity_eV": 3.95}, "fit": "2 cells of Hf₂N₂S(01-11) on 3 of BeS(110), with [2-1-10] along [1-10], in 50.2 Å² and 146 atoms; the film is strained by +2.7% and −3.7% in the plane and +1.3% along its normal", "values": {"valence_offset_eV": 0.46, "conduction_offset_eV": -1.87, "work_of_separation_J_per_m2": 0.92, "shortest_distance_across_A": 1.69, "interface_dipole_eV": -1.01, "alignment": "straddling (type I), with the lower conduction edge in Hf₂N₂S and the higher valence edge in Hf₂N₂S"}, "standard_errors": {}, "definitions": {"valence_offset_eV": "The film's valence edge less the substrate's.", "conduction_offset_eV": "The film's conduction edge less the substrate's.", "work_of_separation_J_per_m2": "The energy to part the interface into two relaxed slabs, with the film still strained.", "shortest_distance_across_A": "The shortest distance between an atom of the substrate and one of the film.", "interface_dipole_eV": "How far joining raises the film's levels against the substrate's, from where a common vacuum level puts them."}, "search": ["the learned potential PET-MAD, with D3's dispersion, relaxed 32 placings, and has a work of separation of 0.99 J/m² for this one", "BeS ends, before relaxing and in one cell of its face, in BeS, BeS at 1.7 Å", "Hf₂N₂S ends, before relaxing and in one cell of its face, in N, Hf₂S at 0.8 Å, N at 1.7 Å, N at 2.8 Å"], "other_endings": [], "bonding": "shortest distance across 1.69 Å (N–Be, the film's atom first); contacts within 1.17 times their covalent radii and 0.7 Å of both atoms' shortest: N–Be 4.0 per nm² at 1.69–1.73 Å, S–Be 2.0 per nm² at 2.12 Å, Hf–S 6.0 per nm² at 2.59–2.70 Å", "structure": {"cell_A": [[3.44, 0.0, 0.0], [0.0, 14.594, 0.0], [0.0, 0.0, 53.76]], "symbols": "Be S Be S Be S Be S Be S Be S Be S Be S Be S Be S Be S Be S Be S Be S Be S Be S Be S Be S Be S Be S Be S Be S Be S Be S Be S Be S Be S Be S Be S Be S Be S Be S Be S N Hf S Hf N N Hf S Hf N N Hf S Hf N N Hf S Hf N N Hf S Hf N N Hf S Hf N N Hf S Hf N N Hf S Hf N N Hf S Hf N N Hf S Hf N N Hf S Hf N N Hf S Hf N N Hf S Hf N N Hf S Hf N N Hf S Hf N N Hf S Hf N", "substrate_atoms": 66, "positions_from_the_learned_potential_A": [[3.44, 14.26, 7.22], [1.72, 3.59, 6.73], [1.72, 2.43, 8.48], [0.0, 1.22, 8.54], [0.0, 14.59, 10.27], [1.72, 3.64, 10.24], [1.72, 2.43, 11.96], [0.0, 1.22, 11.96], [0.0, 0.0, 13.68], [1.72, 3.65, 13.68], [1.72, 2.43, 15.4], [0.0, 1.22, 15.4], [0.0, 0.0, 17.12], [1.72, 3.65, 17.12], [1.72, 2.43, 18.84], [0.0, 1.22, 18.84], [3.41, 0.01, 20.57], [1.72, 3.65, 20.49], [1.66, 2.52, 22.22], [3.34, 1.37, 22.21], [2.95, 0.29, 23.95], [1.8, 3.76, 23.98], [3.44, 4.53, 7.22], [1.72, 8.45, 6.73], [1.72, 7.3, 8.48], [0.0, 6.08, 8.54], [0.0, 4.86, 10.27], [1.72, 8.51, 10.24], [1.72, 7.3, 11.96], [0.0, 6.08, 11.96], [0.0, 4.86, 13.68], [1.72, 8.51, 13.68], [1.72, 7.3, 15.4], [0.0, 6.08, 15.4], [0.0, 4.86, 17.12], [1.72, 8.51, 17.12], [1.72, 7.3, 18.84], [0.0, 6.08, 18.84], [0.01, 4.81, 20.48], [1.73, 8.55, 20.51], [1.86, 7.14, 22.02], [0.13, 5.99, 22.15], [0.14, 5.04, 24.01], [2.02, 8.2, 23.69], [3.44, 9.39, 7.22], [1.72, 13.32, 6.73], [1.72, 12.16, 8.48], [0.0, 10.95, 8.54], [0.0, 9.73, 10.27], [1.72, 13.37, 10.24], [1.72, 12.16, 11.96], [0.0, 10.95, 11.96], [0.0, 9.73, 13.68], [1.72, 13.38, 13.68], [1.72, 12.16, 15.4], [0.0, 10.95, 15.4], [0.0, 9.73, 17.12], [1.72, 13.38, 17.12], [1.72, 12.16, 18.84], [0.0, 10.95, 18.84], [0.0, 9.78, 20.63], [1.7, 13.36, 20.61], [1.64, 12.19, 22.41], [3.43, 10.93, 22.48], [0.31, 9.28, 24.0], [1.26, 13.66, 23.95], [2.46, 7.16, 47.03], [0.74, 8.05, 46.32], [2.46, 10.59, 46.34], [0.74, 12.64, 45.98], [0.74, 6.23, 45.2], [0.74, 8.74, 44.3], [2.46, 9.67, 43.55], [0.74, 11.85, 43.35], [0.74, 6.8, 43.22], [2.46, 7.71, 42.51], [2.46, 10.14, 41.45], [0.74, 11.05, 40.69], [0.74, 5.96, 40.58], [2.46, 8.18, 40.47], [0.74, 9.09, 39.7], [0.74, 11.52, 38.63], [2.46, 12.44, 37.87], [2.46, 7.35, 37.76], [0.74, 9.56, 37.65], [2.46, 10.47, 36.88], [0.74, 5.61, 35.81], [2.46, 6.52, 35.05], [0.74, 8.73, 34.94], [2.46, 10.94, 34.83], [0.74, 11.85, 34.06], [2.46, 6.99, 32.99], [0.74, 7.91, 32.23], [2.46, 10.11, 32.12], [0.74, 12.33, 32.01], [0.74, 5.94, 31.24], [0.65, 8.34, 30.19], [2.37, 9.25, 29.51], [0.7, 11.48, 29.47], [0.65, 6.42, 29.16], [2.35, 7.3, 28.36], [2.3, 9.85, 27.57], [0.6, 10.81, 26.92], [2.49, 12.76, 26.71], [2.23, 8.08, 26.29], [0.48, 9.21, 25.68], [0.74, 14.45, 47.03], [2.46, 0.75, 46.32], [0.74, 3.29, 46.34], [2.46, 5.34, 45.98], [2.46, 13.52, 45.2], [2.46, 1.45, 44.3], [0.74, 2.37, 43.55], [2.46, 4.56, 43.35], [2.46, 14.1, 43.22], [0.74, 0.41, 42.51], [0.74, 2.84, 41.45], [2.46, 3.76, 40.69], [2.46, 13.26, 40.58], [0.74, 0.88, 40.47], [2.46, 1.79, 39.7], [2.46, 4.23, 38.63], [0.74, 5.14, 37.87], [0.74, 0.05, 37.76], [2.46, 2.26, 37.65], [0.74, 3.17, 36.88], [2.46, 12.91, 35.81], [0.74, 13.82, 35.05], [2.46, 1.43, 34.94], [0.74, 3.64, 34.83], [2.46, 4.56, 34.06], [0.74, 14.29, 32.99], [2.46, 0.61, 32.23], [0.74, 2.82, 32.12], [2.46, 5.03, 32.01], [2.46, 13.24, 31.24], [2.54, 1.12, 30.15], [0.84, 2.01, 29.33], [2.53, 4.2, 29.19], [2.53, 13.75, 29.2], [0.81, 0.04, 28.4], [1.07, 2.42, 27.19], [2.75, 3.12, 26.29], [0.25, 5.82, 25.98], [1.08, 0.34, 26.3], [2.83, 1.17, 25.43]], "relaxed_positions_A": [[3.44, 14.26, 7.22], [1.72, 3.59, 6.73], [1.72, 2.43, 8.48], [0.0, 1.22, 8.54], [0.0, 14.59, 10.27], [1.72, 3.64, 10.24], [1.72, 2.43, 11.96], [0.0, 1.22, 11.96], [0.0, 0.0, 13.68], [1.72, 3.65, 13.68], [1.72, 2.43, 15.4], [0.0, 1.22, 15.4], [0.0, 0.0, 17.12], [1.72, 3.65, 17.12], [1.72, 2.43, 18.84], [0.0, 1.22, 18.84], [3.41, 0.01, 20.58], [1.72, 3.65, 20.5], [1.65, 2.52, 22.24], [3.33, 1.36, 22.23], [2.97, 0.28, 23.98], [1.77, 3.75, 24.0], [3.44, 4.53, 7.22], [1.72, 8.45, 6.73], [1.72, 7.3, 8.48], [0.0, 6.08, 8.54], [0.0, 4.86, 10.27], [1.72, 8.51, 10.24], [1.72, 7.3, 11.96], [0.0, 6.08, 11.96], [0.0, 4.86, 13.68], [1.72, 8.51, 13.68], [1.72, 7.3, 15.4], [0.0, 6.08, 15.4], [0.0, 4.86, 17.12], [1.72, 8.51, 17.12], [1.72, 7.3, 18.84], [0.0, 6.08, 18.84], [0.01, 4.81, 20.48], [1.73, 8.54, 20.52], [1.85, 7.14, 22.04], [0.12, 5.98, 22.16], [0.12, 5.05, 24.03], [2.02, 8.21, 23.71], [3.44, 9.39, 7.22], [1.72, 13.32, 6.73], [1.72, 12.16, 8.48], [0.0, 10.95, 8.54], [0.0, 9.73, 10.27], [1.72, 13.37, 10.24], [1.72, 12.16, 11.96], [0.0, 10.95, 11.96], [0.0, 9.73, 13.68], [1.72, 13.38, 13.68], [1.72, 12.16, 15.4], [0.0, 10.95, 15.4], [0.0, 9.73, 17.12], [1.72, 13.38, 17.12], [1.72, 12.16, 18.84], [0.0, 10.95, 18.84], [0.0, 9.77, 20.63], [1.7, 13.36, 20.61], [1.64, 12.18, 22.4], [3.42, 10.93, 22.48], [0.31, 9.29, 24.03], [1.27, 13.64, 23.98], [2.46, 7.18, 47.09], [0.74, 8.07, 46.37], [2.47, 10.61, 46.4], [0.74, 12.66, 46.03], [0.74, 6.25, 45.26], [0.74, 8.77, 44.36], [2.46, 9.69, 43.6], [0.75, 11.87, 43.41], [0.74, 6.82, 43.27], [2.46, 7.73, 42.57], [2.47, 10.16, 41.51], [0.75, 11.08, 40.74], [0.75, 5.99, 40.63], [2.47, 8.2, 40.52], [0.74, 9.11, 39.76], [0.75, 11.55, 38.69], [2.47, 12.46, 37.92], [2.47, 7.37, 37.81], [0.75, 9.58, 37.7], [2.46, 10.49, 36.94], [0.75, 5.63, 35.87], [2.47, 6.55, 35.1], [0.75, 8.75, 34.99], [2.47, 10.96, 34.88], [0.74, 11.87, 34.12], [2.47, 7.02, 33.05], [0.75, 7.93, 32.28], [2.47, 10.14, 32.17], [0.75, 12.35, 32.06], [0.74, 5.96, 31.3], [0.66, 8.36, 30.24], [2.37, 9.26, 29.56], [0.71, 11.51, 29.52], [0.66, 6.44, 29.21], [2.36, 7.31, 28.4], [2.3, 9.85, 27.62], [0.61, 10.82, 26.99], [2.5, 12.76, 26.72], [2.24, 8.11, 26.33], [0.48, 9.23, 25.72], [0.74, 14.47, 47.09], [2.46, 0.77, 46.37], [0.75, 3.31, 46.4], [2.46, 5.36, 46.03], [2.46, 13.55, 45.26], [2.46, 1.47, 44.36], [0.74, 2.39, 43.6], [2.47, 4.58, 43.41], [2.46, 14.12, 43.27], [0.74, 0.43, 42.57], [0.75, 2.87, 41.51], [2.47, 3.78, 40.74], [2.47, 13.28, 40.63], [0.75, 0.9, 40.52], [2.46, 1.81, 39.76], [2.47, 4.25, 38.69], [0.75, 5.16, 37.92], [0.75, 0.07, 37.81], [2.47, 2.28, 37.7], [0.74, 3.19, 36.94], [2.47, 12.93, 35.87], [0.75, 13.84, 35.1], [2.47, 1.46, 34.99], [0.75, 3.67, 34.88], [2.46, 4.58, 34.12], [0.75, 14.31, 33.05], [2.47, 0.63, 32.28], [0.75, 2.84, 32.17], [2.47, 5.05, 32.06], [2.46, 13.26, 31.3], [2.55, 1.14, 30.2], [0.86, 2.01, 29.37], [2.54, 4.21, 29.25], [2.54, 13.75, 29.25], [0.82, 0.04, 28.43], [1.1, 2.44, 27.23], [2.79, 3.1, 26.3], [0.22, 5.84, 25.99], [1.1, 0.35, 26.33], [2.85, 1.17, 25.46]], "largest_force_eV_per_A": 0.011}, "run_times": ["structure search with the learned potential PET-MAD and D3 (146 atoms): 321 s on 16 vCPUs (AMD EPYC).", "r²SCAN+rVV10 potentials and edges of a bulk crystal in our DFT code, 2 runs (2 to 5 atoms): 4 to 5 s each on 16 vCPUs (AMD EPYC).", "HSE06 band edges of a bulk crystal in our DFT code, 2 runs (2 to 5 atoms): 6 to 7 s each on 16 vCPUs (AMD EPYC).", "r²SCAN+rVV10 relaxation of a slab in our DFT code, 3 runs (66 to 146 atoms): 73 to 788 s each on 16 vCPUs (Intel Xeon).", "r²SCAN+rVV10 single point of a slab in our DFT code, 3 runs (66 to 146 atoms): 17 to 178 s each on 16 vCPUs (Intel Xeon)."]}